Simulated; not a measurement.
{"material": "Fm-3m Cu(111) on I-42m Cu₂CdSiTe₄(001)", "family": "metals on semiconductors and insulators", "design": {"substrate": "Cu2CdSiTe4", "film": "Cu", "fit": 1}, "method": "One abrupt interface between two stoichiometric slabs in vacuum, at 0 K, with the film strained to the substrate. Indices are on the axes of each space group's standard setting. Each crystal was relaxed beforehand in r²SCAN+rVV10 in VASP. The learned potential PET-MAD ranked its faces and endings, and with D3 chose the arrangement, and but for magnetic metals and some other magnets set the film's thinning and inner displacements and each slab's far face, which DFT holds as they are. r²SCAN+rVV10 in our DFT code (PAW, 480 eV, dipole correction) relaxed up to 6 Å on each side of the interface, and the same atoms of each slab alone, for up to three pairs of endings. The values are those of the pair with the highest work of separation less the cost of its two cuts, which is the potential's less what the bare slabs gain in DFT. Band edges are those of the unstrained bulk crystals in HSE06, plus any spin–orbit shift from r²SCAN in VASP, lined up by the atoms' potentials in each slab's middle, and followed to the interface along any field there.", "check_against_measurements": {"summary": "The barriers were compared with published measurements on 249 pairs, whatever face was measured and with a pair's two barriers related by its measured gap, and were 0.45 eV off for electrons and 0.53 for holes (root mean square), with the largest misses on wide gaps. Their differences between two substrates under one metal beat predicting none, though for electrons only narrowly without the gaps of over 5 eV, but those between two metals on one substrate didn't: they were 0.44 eV off against 0.38, though 70% of those measured at 0.2 eV or more had the right sign. The works were compared with those of 62 pairs, mostly from liquid drops on ceramics or glass and then raised by 28% (the median by which the solid metals' calculated surface energies exceed their liquids' measured surface tensions), and were 0.76 J/m² too high on average, most of all on nitrides, SiC and diamond, and their differences were worse than predicting none (1.04 against 0.54 J/m²). The dipole is unchecked. Where two metals' barriers were calculated to differ by 0.65 eV or more, the measured difference was typically a third of that, so a ranking of metals is the calculation's, and may not hold in real contacts. The 25 electron barriers that were calculated at 0.6 eV or less, with 1.5 eV or more for holes, were 0.5 eV too low on average. About a fifth of the library was added after this comparison: most of its magnets, ordered alloys and semimetals, every crystal of over 24 atoms, and those with Pr, Nd or a noble gas. Eleven electron barriers with those metals, seven of them Cr's, were then 0.77 eV off, or 0.43 without Cr on BN, which was 2.2 eV too low. Three more were stopped unfinished.", "properties": {"electron barrier": {"bar": "missed, with an error in a change of substrate of 0.63 eV, against a bar of 0.40 and 1.31 for predicting no change", "least_change_taken_as_resolved": "0.65 eV"}, "hole barrier": {"bar": "missed, with an error in a change of substrate of 0.80 eV, against a bar of 0.40 and 1.71 for predicting no change", "least_change_taken_as_resolved": "0.8 eV"}}, "failed": {"a barrier's change between two metals on one substrate": "an error of 0.44 eV, against a bar of 0.40 and 0.38 for predicting no change", "work of separation": "an error in a change of 1.04 J/m², against a bar of 0.45 and 0.54 for predicting no change"}}, "warnings": ["Nothing tests how far the two crystals would react in time, or whether this interface could be grown. Other faces, endings or oxygen contents can give very different values."], "caution": "Some of these results are doubtful; see the notes after them.", "substrate": {"formula": "Cu2CdSiTe4", "space_group": "I-42m", "lattice_lengths_A": [6.119, 6.119, 11.788], "face": "(001)", "cells_in_the_ending": 1, "outer_planes_before_relaxing": "Cu, Te₂ at 1.4 Å, CdSi at 2.9 Å (the cut goes through a plane of Cu₂, and leaves it partly filled, with Cu)", "on_the_relaxed_bare_face": "each element's outermost atom lies at a depth of 0.0 Å for Cu, 0.0 Å for Te, 1.6 Å for Cd and 1.7 Å for Si", "hse06_gap_eV": 1.14, "r2scan_rvv10_gap_without_spin_orbit_coupling_eV": 0.75, "spin_orbit_coupling_included": true, "bare_ionisation_energy_eV": 4.85, "bare_electron_affinity_eV": 3.71}, "film": {"formula": "Cu", "space_group": "Fm-3m", "lattice_lengths_A": [3.569, 3.569, 3.569], "face": "(111)", "cells_in_the_ending": 1, "outer_planes_before_relaxing": "Cu, Cu at 2.1 Å", "note": "The lattice lengths are the unstrained crystal's, and the bare levels the strained film's.", "bare_work_function_eV": 4.91}, "fit": "20 cells of Cu(111) on 3 of Cu₂CdSiTe₄(001), with [1-21] along [110], in 112.3 Å² and 216 atoms; the film is strained by +2.9% and −1.0% in the plane and −0.4% along its normal", "values": {"electron_barrier_eV": 0.32, "hole_barrier_eV": 0.82, "work_of_separation_J_per_m2": 1.14, "shortest_distance_across_A": 2.36, "interface_dipole_eV": 0.88}, "standard_errors": {}, "definitions": {"electron_barrier_eV": "The substrate's conduction edge less the Fermi level.", "hole_barrier_eV": "The Fermi level less the substrate's valence edge.", "work_of_separation_J_per_m2": "The energy to part the interface into two relaxed slabs, with the film still strained.", "shortest_distance_across_A": "The shortest distance between an atom of the substrate and one of the film.", "interface_dipole_eV": "How far joining raises the film's levels against the substrate's, from where a common vacuum level puts them."}, "search": ["the learned potential PET-MAD, with D3's dispersion, relaxed 32 placings, and has a work of separation of 1.28 J/m² for this one", "Cu₂CdSiTe₄ ends, before relaxing and in one cell of its face, in Cu, Te₂ at 1.4 Å, CdSi at 2.9 Å (the cut goes through a plane of Cu₂, and leaves it partly filled, with Cu)"], "other_endings": [], "bonding": "shortest distance across 2.36 Å (Cu–Cu, the film's atom first); contacts within 1.17 times their covalent radii and 0.7 Å of both atoms' shortest: Cu–Cu 8.0 per nm² at 2.36–2.57 Å, Cu–Te 12.5 per nm² at 2.68–3.01 Å", "structure": {"cell_A": [[6.119, 6.119, 0.0], [-12.239, 6.119, 0.0], [0.0, 0.0, 48.0]], "symbols": "Cu Te Te Cd Si Te Te Cu Cu Te Te Cd Si Te Te Cu Cu Te Te Cd Si Te Te Cu Cu Te Te Cd Si Te Te Cu Cu Te Te Cd Si Te Te Cu Cu Te Te Cd Si Te Te Cu Cu Te Te Cd Si Te Te Cu Cu Te Te Cd Si Te Te Cu Cu Te Te Cd Si Te Te Cu Cu Te Te Cd Si Te Te Cu Cu Te Te Cd Si Te Te Cu Cu Te Te Cd Si Te Te Cu Cu Cu Cu Cu Cu Cu Cu Cu Cu Cu Cu Cu Cu Cu Cu Cu Cu Cu Cu Cu Cu Cu Cu Cu Cu Cu Cu Cu Cu Cu Cu Cu Cu Cu Cu Cu Cu Cu Cu Cu Cu Cu Cu Cu Cu Cu Cu Cu Cu Cu Cu Cu Cu Cu Cu Cu Cu Cu Cu Cu Cu Cu Cu Cu Cu Cu Cu Cu Cu Cu Cu Cu Cu Cu Cu Cu Cu Cu Cu Cu Cu Cu Cu Cu Cu Cu Cu Cu Cu Cu Cu Cu Cu Cu Cu Cu Cu Cu Cu Cu Cu Cu Cu Cu Cu Cu Cu Cu Cu Cu Cu Cu Cu Cu Cu Cu Cu Cu Cu Cu", "substrate_atoms": 96, "positions_from_the_learned_potential_A": [[-9.18, 6.15, 7.26], [-4.92, 10.72, 7.26], [-1.18, 7.66, 7.27], [-3.07, 9.17, 8.8], [-6.12, 6.12, 8.9], [-7.55, 4.71, 10.47], [-4.7, 7.52, 10.47], [-0.0, 9.18, 11.82], [-9.18, 6.12, 11.82], [-1.65, 7.77, 13.18], [-4.46, 10.58, 13.18], [-6.12, 6.12, 14.77], [-3.06, 9.18, 14.77], [-4.46, 7.77, 16.36], [-7.77, 4.46, 16.36], [-9.18, 6.12, 17.71], [-0.0, 9.18, 17.71], [-4.71, 10.83, 19.07], [-1.4, 7.52, 19.07], [-3.06, 9.18, 20.66], [-6.12, 6.12, 20.66], [-7.52, 4.71, 22.25], [-4.71, 7.52, 22.25], [-0.0, 9.18, 23.61], [-9.18, 6.12, 23.61], [-1.63, 7.76, 24.97], [-4.5, 10.6, 24.97], [-6.06, 6.16, 26.65], [-3.03, 9.21, 26.52], [-4.17, 7.63, 28.22], [-7.99, 4.71, 28.18], [-5.83, 9.45, 28.7], [3.05, 6.15, 7.26], [1.2, 4.6, 7.26], [-7.3, 7.66, 7.27], [3.05, 3.06, 8.8], [-0.0, 0.0, 8.9], [4.69, 4.71, 10.47], [-10.82, 7.52, 10.47], [-6.12, 9.18, 11.82], [3.06, 6.12, 11.82], [-7.77, 7.77, 13.18], [1.65, 4.46, 13.18], [6.12, 6.12, 14.77], [3.06, 3.06, 14.77], [1.65, 1.65, 16.36], [4.46, 4.46, 16.36], [3.06, 6.12, 17.71], [-6.12, 9.18, 17.71], [1.4, 4.71, 19.07], [-7.52, 7.52, 19.07], [3.06, 3.06, 20.66], [6.12, 6.12, 20.66], [4.71, 4.71, 22.25], [-10.83, 7.52, 22.25], [-6.12, 9.18, 23.61], [3.06, 6.12, 23.61], [-7.73, 7.76, 24.97], [1.62, 4.48, 24.98], [0.06, 0.08, 26.6], [-9.12, 9.23, 26.5], [-10.25, 7.61, 28.15], [4.36, 4.66, 28.17], [-0.15, 2.61, 28.72], [-3.06, 6.15, 7.26], [-4.92, 4.6, 7.26], [-1.18, 1.54, 7.27], [-3.07, 3.06, 8.8], [-0.0, 6.12, 8.9], [-1.43, 4.71, 10.47], [1.42, 7.52, 10.47], [-0.0, 3.06, 11.82], [-3.06, 6.12, 11.82], [-1.65, 1.65, 13.18], [-4.46, 4.46, 13.18], [-0.0, 6.12, 14.77], [-3.06, 3.06, 14.77], [1.65, 7.77, 16.36], [-1.65, 4.46, 16.36], [-3.06, 6.12, 17.71], [-0.0, 3.06, 17.71], [-4.71, 4.71, 19.07], [-1.4, 1.4, 19.07], [-3.06, 3.06, 20.66], [-0.0, 6.12, 20.66], [-1.4, 4.71, 22.25], [1.4, 7.52, 22.25], [-0.0, 3.06, 23.61], [-3.06, 6.12, 23.61], [-1.64, 1.64, 24.97], [-4.5, 4.47, 24.99], [-0.15, 6.0, 26.62], [-3.14, 2.96, 26.53], [1.7, 7.52, 28.19], [-1.86, 4.4, 28.25], [-0.2, 9.06, 28.72], [-10.17, 6.94, 40.74], [-8.76, 6.51, 38.73], [-9.8, 5.47, 36.71], [-10.24, 6.86, 34.68], [-8.85, 6.42, 32.65], [-9.9, 5.34, 30.6], [0.23, 2.66, 40.74], [1.64, 2.23, 38.73], [0.6, 1.19, 36.71], [0.16, 2.57, 34.69], [1.56, 2.13, 32.67], [0.47, 1.08, 30.63], [2.68, 3.27, 40.74], [-8.15, 8.96, 38.73], [-9.19, 7.92, 36.71], [2.61, 3.2, 34.69], [-8.26, 8.88, 32.65], [-9.29, 7.8, 30.63], [-7.11, 10.0, 40.74], [-5.7, 9.57, 38.73], [-6.74, 8.53, 36.71], [-7.18, 9.92, 34.68], [-5.79, 9.48, 32.67], [-6.86, 8.39, 30.69], [-4.05, 3.88, 40.74], [-2.64, 3.45, 38.73], [-3.68, 2.42, 36.71], [-4.13, 3.81, 34.7], [-2.77, 3.37, 32.67], [-3.84, 2.31, 30.63], [-1.6, 4.5, 40.74], [-0.2, 4.06, 38.73], [-1.23, 3.03, 36.71], [-1.68, 4.43, 34.68], [-0.29, 3.96, 32.69], [-1.4, 2.92, 30.71], [0.85, 5.11, 40.74], [2.25, 4.68, 38.73], [1.21, 3.64, 36.71], [0.78, 5.02, 34.69], [2.18, 4.58, 32.65], [1.11, 3.54, 30.68], [3.29, 5.72, 40.74], [4.7, 5.29, 38.73], [3.66, 4.25, 36.71], [3.22, 5.65, 34.68], [4.62, 5.2, 32.66], [3.56, 4.15, 30.63], [-0.38, 0.21, 40.74], [-11.21, 5.9, 38.73], [-6.13, 10.98, 36.71], [5.67, 6.25, 34.68], [-11.28, 5.81, 32.64], [-6.21, 10.88, 30.66], [-5.89, 5.72, 40.74], [-4.48, 5.29, 38.73], [-5.52, 4.25, 36.71], [-5.96, 5.64, 34.69], [-4.55, 5.21, 32.67], [-5.59, 4.17, 30.72], [-3.44, 6.33, 40.74], [-2.03, 5.9, 38.73], [-3.07, 4.86, 36.71], [-3.51, 6.26, 34.68], [-2.11, 5.82, 32.63], [-3.18, 4.77, 30.61], [-0.99, 6.94, 40.74], [0.41, 6.51, 38.73], [-0.62, 5.47, 36.71], [-1.07, 6.87, 34.67], [0.35, 6.4, 32.7], [-0.69, 5.35, 30.66], [1.46, 7.56, 40.74], [2.86, 7.12, 38.73], [1.83, 6.09, 36.71], [1.39, 7.47, 34.69], [2.78, 7.04, 32.64], [1.73, 5.96, 30.64], [-2.21, 2.05, 40.74], [-0.81, 1.62, 38.73], [4.27, 6.7, 36.71], [-2.29, 1.97, 34.68], [-0.89, 1.52, 32.66], [4.18, 6.61, 30.62], [-7.72, 7.56, 40.74], [-6.32, 7.12, 38.73], [-7.35, 6.09, 36.71], [-7.8, 7.48, 34.68], [-6.4, 7.02, 32.69], [-7.45, 5.98, 30.67], [-5.27, 8.17, 40.74], [-3.87, 7.74, 38.73], [-4.9, 6.7, 36.71], [-5.35, 8.09, 34.69], [-3.95, 7.65, 32.67], [-5.03, 6.57, 30.67], [-2.83, 8.78, 40.74], [-1.42, 8.35, 38.73], [-2.46, 7.31, 36.71], [-2.9, 8.71, 34.69], [-1.53, 8.27, 32.65], [-2.56, 7.2, 30.6], [-6.5, 3.27, 40.74], [-5.09, 2.84, 38.73], [-0.01, 7.92, 36.71], [-0.46, 9.31, 34.69], [-5.19, 2.74, 32.69], [-0.13, 7.74, 30.72], [-4.66, 10.61, 40.74], [-3.26, 10.18, 38.73], [-4.29, 9.15, 36.71], [-4.73, 10.54, 34.67], [-3.33, 10.09, 32.63], [-4.39, 9.03, 30.64], [-8.33, 5.11, 40.74], [-6.93, 4.68, 38.73], [-1.84, 9.76, 36.71], [-8.42, 5.04, 34.68], [-7.02, 4.58, 32.69], [-1.89, 9.63, 30.6]], "relaxed_positions_A": [[-9.18, 6.15, 7.26], [-4.92, 10.72, 7.26], [-1.18, 7.66, 7.27], [-3.07, 9.17, 8.8], [-6.12, 6.12, 8.9], [-7.55, 4.71, 10.47], [-4.7, 7.52, 10.47], [0.0, 9.18, 11.82], [-9.18, 6.12, 11.82], [-1.65, 7.77, 13.18], [-4.46, 10.58, 13.18], [-6.12, 6.12, 14.77], [-3.06, 9.18, 14.77], [-4.46, 7.77, 16.36], [-7.77, 4.46, 16.36], [-9.18, 6.12, 17.71], [0.0, 9.18, 17.71], [-4.71, 10.83, 19.07], [-1.4, 7.52, 19.07], [-3.06, 9.18, 20.66], [-6.12, 6.12, 20.66], [-7.52, 4.71, 22.25], [-4.71, 7.52, 22.25], [0.0, 9.18, 23.61], [-9.18, 6.12, 23.61], [-1.63, 7.77, 24.94], [-4.5, 10.6, 24.94], [-6.04, 6.19, 26.6], [-3.03, 9.22, 26.51], [-4.18, 7.63, 28.23], [-7.93, 4.71, 28.17], [-5.82, 9.45, 28.78], [3.05, 6.15, 7.26], [1.2, 4.6, 7.26], [-7.3, 7.66, 7.27], [3.05, 3.06, 8.8], [-0.0, 0.0, 8.9], [4.69, 4.71, 10.47], [-10.82, 7.52, 10.47], [-6.12, 9.18, 11.82], [3.06, 6.12, 11.82], [-7.77, 7.77, 13.18], [1.65, 4.46, 13.18], [6.12, 6.12, 14.77], [3.06, 3.06, 14.77], [1.65, 1.65, 16.36], [4.46, 4.46, 16.36], [3.06, 6.12, 17.71], [-6.12, 9.18, 17.71], [1.4, 4.71, 19.07], [-7.52, 7.52, 19.07], [3.06, 3.06, 20.66], [6.12, 6.12, 20.66], [4.71, 4.71, 22.25], [-10.83, 7.52, 22.25], [-6.12, 9.18, 23.61], [3.06, 6.12, 23.61], [-7.73, 7.77, 24.95], [1.62, 4.48, 24.95], [0.07, 0.09, 26.57], [-9.12, 9.24, 26.51], [-10.27, 7.63, 28.17], [4.39, 4.67, 28.18], [-0.15, 2.61, 28.79], [-3.06, 6.15, 7.26], [-4.92, 4.6, 7.26], [-1.18, 1.54, 7.27], [-3.07, 3.06, 8.8], [-0.0, 6.12, 8.9], [-1.43, 4.71, 10.47], [1.42, 7.52, 10.47], [0.0, 3.06, 11.82], [-3.06, 6.12, 11.82], [-1.65, 1.65, 13.18], [-4.46, 4.46, 13.18], [0.0, 6.12, 14.77], [-3.06, 3.06, 14.77], [1.65, 7.77, 16.36], [-1.65, 4.46, 16.36], [-3.06, 6.12, 17.71], [0.0, 3.06, 17.71], [-4.71, 4.71, 19.07], [-1.4, 1.4, 19.07], [-3.06, 3.06, 20.66], [0.0, 6.12, 20.66], [-1.4, 4.71, 22.25], [1.4, 7.52, 22.25], [0.0, 3.06, 23.61], [-3.06, 6.12, 23.61], [-1.64, 1.65, 24.94], [-4.49, 4.47, 24.95], [-0.16, 5.99, 26.58], [-3.16, 2.96, 26.52], [1.66, 7.52, 28.19], [-1.84, 4.4, 28.25], [-0.22, 9.04, 28.8], [-10.17, 6.94, 40.82], [-8.76, 6.51, 38.81], [-9.8, 5.47, 36.79], [-10.24, 6.87, 34.75], [-8.86, 6.42, 32.69], [-9.92, 5.33, 30.65], [0.24, 2.65, 40.82], [1.64, 2.22, 38.81], [0.61, 1.19, 36.79], [0.16, 2.58, 34.76], [1.55, 2.13, 32.73], [0.47, 1.07, 30.69], [2.68, 3.27, 40.82], [-8.15, 8.95, 38.81], [-9.18, 7.92, 36.79], [2.61, 3.2, 34.75], [-8.26, 8.87, 32.71], [-9.3, 7.8, 30.67], [-7.11, 10.0, 40.82], [-5.7, 9.57, 38.81], [-6.74, 8.53, 36.79], [-7.18, 9.92, 34.75], [-5.79, 9.47, 32.72], [-6.87, 8.4, 30.74], [-4.05, 3.88, 40.82], [-2.64, 3.45, 38.81], [-3.68, 2.41, 36.79], [-4.13, 3.81, 34.76], [-2.77, 3.37, 32.72], [-3.84, 2.3, 30.66], [-1.6, 4.49, 40.82], [-0.19, 4.06, 38.81], [-1.23, 3.02, 36.79], [-1.68, 4.43, 34.75], [-0.29, 3.96, 32.74], [-1.41, 2.92, 30.77], [0.85, 5.1, 40.82], [2.25, 4.67, 38.81], [1.22, 3.63, 36.79], [0.78, 5.02, 34.76], [2.18, 4.58, 32.7], [1.11, 3.53, 30.72], [3.3, 5.71, 40.82], [4.7, 5.28, 38.81], [3.67, 4.25, 36.79], [3.22, 5.65, 34.75], [4.61, 5.2, 32.72], [3.56, 4.15, 30.67], [-0.37, 0.21, 40.82], [-11.21, 5.89, 38.81], [-6.12, 10.98, 36.79], [5.68, 6.25, 34.74], [-11.28, 5.81, 32.7], [-6.22, 10.88, 30.72], [-5.88, 5.71, 40.82], [-4.48, 5.28, 38.81], [-5.51, 4.25, 36.79], [-5.95, 5.64, 34.75], [-4.55, 5.2, 32.72], [-5.6, 4.15, 30.76], [-3.43, 6.33, 40.82], [-2.03, 5.89, 38.81], [-3.07, 4.86, 36.79], [-3.5, 6.26, 34.75], [-2.12, 5.81, 32.69], [-3.19, 4.77, 30.65], [-0.99, 6.94, 40.82], [0.42, 6.51, 38.81], [-0.62, 5.47, 36.79], [-1.06, 6.87, 34.74], [0.35, 6.39, 32.75], [-0.7, 5.34, 30.71], [1.46, 7.55, 40.82], [2.87, 7.12, 38.81], [1.83, 6.08, 36.79], [1.39, 7.48, 34.76], [2.78, 7.04, 32.7], [1.72, 5.95, 30.69], [-2.21, 2.04, 40.82], [-0.81, 1.61, 38.81], [4.28, 6.69, 36.79], [-2.28, 1.97, 34.74], [-0.89, 1.52, 32.72], [4.18, 6.61, 30.67], [-7.72, 7.55, 40.82], [-6.31, 7.12, 38.81], [-7.35, 6.08, 36.79], [-7.8, 7.48, 34.74], [-6.4, 7.02, 32.73], [-7.46, 5.98, 30.7], [-5.27, 8.16, 40.82], [-3.87, 7.73, 38.81], [-4.9, 6.69, 36.79], [-5.34, 8.09, 34.75], [-3.95, 7.64, 32.72], [-5.03, 6.57, 30.71], [-2.82, 8.77, 40.82], [-1.42, 8.34, 38.81], [-2.45, 7.31, 36.79], [-2.9, 8.71, 34.75], [-1.53, 8.26, 32.7], [-2.56, 7.21, 30.64], [-6.49, 3.27, 40.82], [-5.09, 2.83, 38.81], [-0.01, 7.92, 36.79], [-0.46, 9.31, 34.76], [-5.19, 2.74, 32.75], [-0.13, 7.73, 30.78], [-4.66, 10.61, 40.82], [-3.25, 10.18, 38.81], [-4.29, 9.14, 36.79], [-4.73, 10.54, 34.74], [-3.33, 10.08, 32.69], [-4.4, 9.02, 30.7], [-8.33, 5.1, 40.82], [-6.92, 4.67, 38.81], [-1.84, 9.75, 36.79], [-8.41, 5.04, 34.75], [-7.02, 4.58, 32.74], [-1.91, 9.63, 30.64]], "largest_force_eV_per_A": 0.012}, "notes_on_the_results": {"known_limit": "Against measurements of liquid metals on crystals with a gap, this method's works of separation did worse than predicting no change. They are those of ideal, clean faces, and can be many times the measured ones, above all on diamond, SiC and nitrides. Our DFT code often warns that a k-mesh, which is shifted off Γ, lacks the crystal's symmetry. For 107 bulk crystals with that warning, the HSE06 gaps were within 0.1 eV of VASP's. Its effect on the slabs is untested. ", "warnings": ["Cu₂CdSiTe₄'s bare levels, and so the dipole, are those of its partly filled plane, and may be far from a real surface's. So may the line-up, where the crystals hardly bond.", "Alone, the slab of Cu₂CdSiTe₄ has rearranged, moving an atom of Cu by 1.3 Å. Its bare levels are that slab's, and the work is measured against it."]}, "run_times": ["structure search with the learned potential PET-MAD and D3 (216 atoms): 247 s on 16 vCPUs (AMD EPYC).", "r²SCAN+rVV10 potentials and edges of a bulk crystal in our DFT code (8 atoms): 8 s on 16 vCPUs (AMD EPYC).", "HSE06 band edges of a bulk crystal in our DFT code (8 atoms): 15 s on 16 vCPUs (AMD EPYC).", "r²SCAN+rVV10 relaxation of a slab in our DFT code, 3 runs (96 to 216 atoms): 86 to 1,215 s each on 16 vCPUs (Intel Xeon).", "r²SCAN+rVV10 single point of a slab in our DFT code (216 atoms): 447 s on 60 vCPUs (AMD EPYC).", "r²SCAN+rVV10 single point of a slab in our DFT code, 2 runs (96 to 120 atoms): 470 to 574 s each on 16 vCPUs (Intel Xeon)."]}